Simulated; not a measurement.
{"material": "amorphous Si₈₉Sc₁₁ oxide", "family": "silicate, aluminate and oxynitride glasses", "design": {"Al": 0, "Mg": 0, "Sr": 0, "La": 0, "Y": 0, "Sc": 11, "Ta": 0, "Ti": 0, "nitrogen": 0}, "nominal_atomic_percent": {"Si": 30.22, "Sc": 3.73, "O": 66.04}, "method": "One small cell of this glass, which a learned potential quenched from the melt. r²SCAN in the DFT code relaxed the atoms without spin, in a cell whose volume the potential had set, and HSE06 was run on the result. A gap lies between a cell's highest filled and lowest empty levels at Γ, so tail and defect states count. The formation energy is from the elements' crystals and O₂ and N₂ molecules, with no correction. The quench is many orders of magnitude faster than any real melt's, and the glass has no hydrogen or pores, so a deposited film may be denser or lighter. This composition may crystallise or unmix when it is really melted.", "check_against_measurements": "None of these values has been checked against measurements.", "atoms_in_the_cell": {"O": 53, "Sc": 2, "Si": 25}, "shows_crystalline_order": false, "formation_energy_ev_per_atom": -2.974, "r2scan_gap_ev": 5.147, "hse06_gap_ev": 6.578, "relaxation": {"converged": true, "steps": 5, "energy_change_ev": -0.057, "largest_force_left_ev_per_angstrom": 0.063}, "structure_from_the_learned_potential": {"cubic_cell_side_angstrom": 10.634, "positions_angstrom": {"O": [[8.004, 2.408, 0.581], [10.34, 5.826, 10.545], [10.179, 1.614, 10.255], [9.441, 6.077, 2.399], [6.883, 9.319, 4.986], [0.795, 4.305, 2.258], [6.119, 4.263, 6.29], [0.058, 8.931, 1.721], [9.017, 2.939, 8.298], [6.759, 9.465, 7.48], [0.932, 9.418, 4.081], [8.911, 8.206, 6.359], [2.32, 4.808, 5.739], [4.026, 7.033, 4.222], [5.371, 9.008, 2.921], [5.712, 2.33, 4.638], [5.839, 3.785, 10.574], [4.138, 4.014, 8.573], [0.025, 3.62, 6.503], [10.042, 1.991, 2.271], [4.525, 6.082, 10.167], [5.292, 0.228, 9.094], [6.485, 5.384, 8.565], [3.472, 9.448, 4.831], [0.028, 5.308, 4.617], [1.577, 7.93, 6.031], [6.734, 0.619, 3.013], [8.099, 8.975, 2.783], [8.174, 2.786, 5.797], [6.682, 3.362, 2.461], [8.054, 0.615, 8.795], [6.252, 1.56, 7.092], [1.788, 0.067, 6.312], [0.253, 6.3, 8.018], [8.53, 5.18, 6.84], [8.822, 10.545, 0.946], [3.147, 2.706, 10.548], [1.058, 2.824, 4.279], [4.536, 1.97, 2.219], [1.977, 1.832, 2.012], [7.872, 5.12, 0.679], [2.26, 2.225, 8.002], [1.183, 6.903, 2.957], [4.079, 8.634, 9.849], [2.046, 6.932, 9.864], [3.612, 0.248, 0.498], [3.763, 6.95, 7.786], [2.56, 10.44, 8.776], [6.625, 6.985, 6.398], [2.812, 8.724, 2.411], [1.568, 4.398, 9.325], [8.659, 7.772, 0.551], [0.027, 0.75, 7.964]], "Sc": [[10.343, 6.914, 6.327], [3.201, 6.56, 5.961]], "Si": [[6.531, 2.7, 5.965], [3.59, 7.172, 9.371], [3.976, 8.494, 3.565], [9.057, 6.205, 0.806], [9.258, 1.465, 0.941], [5.249, 4.814, 9.47], [5.914, 2.042, 3.059], [6.773, 9.664, 3.418], [7.118, 3.705, 0.926], [3.346, 1.69, 1.155], [3.906, 10.216, 9.684], [0.218, 5.633, 2.995], [0.982, 4.072, 5.308], [6.898, 5.506, 7.012], [1.235, 8.522, 2.741], [6.595, 0.318, 8.114], [7.327, 8.495, 6.307], [0.887, 5.874, 9.422], [2.752, 3.326, 9.103], [9.458, 1.446, 8.804], [1.654, 0.727, 7.79], [9.072, 9.054, 1.49], [1.93, 9.41, 5.38], [0.817, 2.707, 2.677], [9.104, 3.619, 6.852]]}}, "structure_relaxed_by_dft": {"cubic_cell_side_angstrom": 10.634, "positions_angstrom": {"O": [[8.005, 2.411, 0.566], [10.337, 5.84, 10.534], [10.178, 1.588, 10.24], [9.464, 6.089, 2.389], [6.866, 9.305, 4.99], [0.816, 4.32, 2.268], [6.098, 4.248, 6.313], [0.042, 8.919, 1.744], [9.019, 2.909, 8.286], [6.763, 9.443, 7.478], [0.932, 9.433, 4.088], [8.906, 8.171, 6.32], [2.3, 4.8, 5.77], [4.021, 7.065, 4.231], [5.366, 9.022, 2.902], [5.695, 2.323, 4.635], [5.84, 3.8, 10.587], [4.136, 4.01, 8.59], [0.007, 3.61, 6.492], [10.057, 2.018, 2.241], [4.499, 6.076, 10.187], [5.293, 0.227, 9.092], [6.458, 5.387, 8.575], [3.481, 9.493, 4.794], [0.036, 5.315, 4.615], [1.628, 7.951, 6.025], [6.733, 0.62, 3.031], [8.087, 8.968, 2.792], [8.152, 2.784, 5.785], [6.696, 3.353, 2.464], [8.06, 0.589, 8.784], [6.258, 1.538, 7.079], [1.797, 0.086, 6.311], [0.266, 6.293, 8.001], [8.503, 5.154, 6.868], [8.822, 10.55, 0.962], [3.141, 2.698, 10.54], [1.049, 2.816, 4.28], [4.547, 1.966, 2.205], [1.985, 1.829, 2.013], [7.884, 5.122, 0.684], [2.247, 2.233, 8.001], [1.194, 6.927, 3.005], [4.081, 8.629, 9.855], [2.033, 6.944, 9.862], [3.617, 0.236, 0.507], [3.762, 6.934, 7.798], [2.568, 10.447, 8.775], [6.607, 6.969, 6.416], [2.806, 8.736, 2.392], [1.564, 4.4, 9.315], [8.652, 7.778, 0.559], [0.031, 0.738, 7.952]], "Sc": [[10.403, 6.964, 6.321], [3.232, 6.54, 5.965]], "Si": [[6.516, 2.694, 5.965], [3.582, 7.168, 9.378], [3.972, 8.512, 3.547], [9.064, 6.216, 0.81], [9.264, 1.471, 0.931], [5.233, 4.823, 9.485], [5.916, 2.042, 3.058], [6.761, 9.66, 3.421], [7.121, 3.712, 0.93], [3.352, 1.69, 1.148], [3.907, 10.212, 9.688], [0.238, 5.65, 3.003], [0.977, 4.073, 5.304], [6.883, 5.493, 7.027], [1.239, 8.537, 2.753], [6.591, 0.297, 8.104], [7.321, 8.471, 6.302], [0.892, 5.876, 9.419], [2.748, 3.327, 9.099], [9.459, 1.426, 8.792], [1.658, 0.729, 7.792], [9.065, 9.052, 1.508], [1.96, 9.437, 5.363], [0.83, 2.722, 2.671], [9.084, 3.605, 6.841]]}}, "run_times": ["a learned potential's quench at 7 K/ps in LAMMPS, 4 melts to a run, 4 runs (398 to 400 atoms): 3,763 to 4,886 s each on 4 vCPUs (AMD EPYC).", "a learned potential's quench of 6 small cells in LAMMPS (80 atoms): 263 s on 4 vCPUs (AMD EPYC).", "r²SCAN relaxation, 6 runs (80 to 82 atoms): 25 to 117 s each on 16 vCPUs (AMD EPYC).", "r²SCAN single point, 6 runs (80 to 82 atoms): 6 to 13 s each on 16 vCPUs (AMD EPYC).", "HSE06 single point, 6 runs (80 to 82 atoms): 15 to 21 s each on 16 vCPUs (AMD EPYC)."]}